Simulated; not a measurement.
{"formula": "CaAu3In2", "space_group": "P6/mmm", "property": "orbital make-up of the electronic states", "method": {"name": "r²SCAN, with Löwdin's projections of the states", "program": "our DFT code", "known_error": "In our tests on 61 crystals, our DFT code and VASP agreed within 0.05 eV on a centre and 1 point on a share nine times in ten, but another choice of orbitals often changes a share by 10 to 60% of itself, and typically moves a centre by 0.1 eV, or by 0.3 for an early metal's d and 0.7 for a metal's p."}, "notes": ["Our DFT code projects the states on free atoms' orbitals, made orthogonal by Löwdin's method, and our own script averages over energy, so counts and shares are approximate.", "A shell's centre is the mean energy of the middle 80% of its filled states, over all its element's atoms, and its marks are the means around their 10% and 90% points. Its count includes its share of the bonds, so a formally empty shell has one too.", "Energies are from the Fermi level, and states are counted down to −12 eV, or −17 for In 5s and In 5p. A shell may have gaps between its marks, so its centre is a mean and needn't be a level. Weight in a distant band can pull a mark far out, and the centre too.", "Densities of states are of both spins, and are converged to about 5%, except beside narrow peaks and in dips. Those at the Fermi level are averaged over about 0.1 eV, so beside a steep edge they take in its tail.", "The rest of the states lies in shells that aren't named, such as most elements' outer s, or in no orbital, as between the atoms. Most metals' empty p shells aren't projected on, so their neighbours' counts and shares take in part of that weight.", "The empty d shell of Ca is projected on for the shares, and not for the counts.", "The d shell of Ca is wide enough to take in part of the neighbours' states, so its weight at the Fermi level can be too high.", "These states are calculated without spin–orbit coupling, which would split Au 5d and In 5p."], "structure": {"cell": {"a": 5.876, "c": 4.489}, "sites": [["Ca", "1a", 0, 0, 0], ["Au", "3g", 0.5, 0, 0.5], ["In", "2c", "1/3", "2/3", 0]], "relaxed_in": "r²SCAN", "starting_structure": "a guess, made by putting other elements into a known structure and scaling its cell"}, "values": {"filled_shells": {"Au 5d": {"electrons_per_atom": 9.7, "centre_eV": -4.89, "lower_mark_eV": -6.3, "upper_mark_eV": -3.5}, "In 5s": {"electrons_per_atom": 1.3, "centre_eV": -6.21, "lower_mark_eV": -9.2, "upper_mark_eV": -1.3}, "In 5p": {"electrons_per_atom": 2.6, "centre_eV": -3.58, "lower_mark_eV": -7.3, "upper_mark_eV": -0.7}}, "states_at_the_fermi_level_per_eV_per_atom": 0.33, "mean_states_per_eV_per_atom_in_ranges_from_the_fermi_level": {"−1.5 to 0 eV": 0.34, "−0.3 to 0 eV": 0.35, "0 to 0.3 eV": 0.38, "0 to 1.5 eV": 0.35}, "shares_at_the_fermi_level_percent": {"In 5p": 36, "Ca 3d": 24, "Au 5d": 11, "In 5s": 6, "the rest": 23}, "states_at_the_fermi_level_per_eV_per_atom_of_its_element": {"Ca 3d": 0.46, "Au 5d": 0.07, "In 5s": 0.063, "In 5p": 0.35}}, "ground_state": {"method": "r²SCAN", "program": "our DFT code", "energy_above_hull_meV_per_atom": 154, "magnetic_order": "none"}, "notes_on_the_results": {"notes": ["Within 1.5 eV of the Fermi level the density of states, per eV and atom and averaged over about 0.1 eV, is highest (0.49) at the upper end of that range. Within 1.5 eV of the Fermi level it is lowest (0.27) at +1.10 eV."]}, "run_times": {"this_property": ["Our DFT code, r²SCAN single point with density of states, 2 runs (6 atoms, 392 k-points, 2,535-point k-mesh for the density of states): 25 to 30 s each on 4 vCPUs (AMD EPYC).", "Of these, the runs added for the analysis of the shells (methods run: r²SCAN) used 2.0 vCPU-minutes.", "Of these, the runs added for the analysis of the Fermi level (methods run: r²SCAN) used 1.7 vCPU-minutes.", "A calculation may also rest on runs that weren't added for it."]}}